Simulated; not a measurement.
{"property": "migration barrier, by several methods", "host": "In2O3", "host_structure": "bixbyite", "defect": "vacancy of In", "charge": -3, "unpaired_electrons": 0, "definition": "One hop of an atom of In into the fully charged vacancy, over the shortest distance between two sites of that element (in r²SCAN's perfect crystal, 3.36 Å), counted from the lower of its two ends. It had one elastic band, and no other path or form was sought, so it needn't be the barrier to long-range diffusion. That charge needn't be the stable one.", "in_every_method": "The structures are r²SCAN's, in fixed supercells on the host's r²SCAN lattice, and the other methods' values are at those. A method shares the doubts of those that it builds on. There is no zero-point, thermal or spin–orbit term, and the two functionals have no added dispersion term. The supercells have no spin polarisation. A charged cell has a uniform background, and no correction, which would nearly cancel in a barrier.", "check_against_measurements": "The measured barriers were in cubic halides, LiH, MgO and SrTiO₃, and all but one were under 1 eV, so they say little of other oxides, nitrides or higher charges, whose errors may be several times as large.", "methods": [{"method": "r²SCAN", "program": "dft", "how": "Plane-wave PAW DFT at 520 eV, in 320 sites. The structures were relaxed with one mean-value k-point, and the value is from single points with 2×2×2 k-points.", "known_error": "It missed 18 measured barriers of vacancies in simple salts and oxides by 0.10 eV on average (at worst 0.34 too low).", "barrier_eV": 2.26, "energies_of_the_band's_images_as_relaxed_eV": [0.0, 0.32, 1.19, 2.06, 2.26, 1.0, 0.09]}, {"method": "HSE06", "program": "dft", "how": "r²SCAN's value, plus the change from r²SCAN to HSE06 in self-consistent single points, in 80 sites at 520 eV with 2×2×2 k-points.", "known_error": "It missed 18 measured barriers of vacancies in simple salts and oxides by 0.12 eV on average (at worst 0.38 too low).", "barrier_eV": 2.23}, {"method": "RPA+ on r²SCAN's orbitals", "program": "dft", "how": "r²SCAN's value, plus the change from r²SCAN to exact exchange with random-phase correlation and a local short-range correction, evaluated once on r²SCAN's orbitals. That is for the whole cell of 80 sites at 500 eV, without the cores' correlation, at the one k-point (½, ½, 0).", "known_error": "It missed 18 measured barriers of vacancies in simple salts and oxides by 0.09 eV on average (at worst 0.33 too low). Another k-point moved its change by up to 0.24 eV in a test with a small gap, and by 0.03 or less in four others.", "barrier_eV": 2.29, "each_run_with_its_scf": ["22.2 minutes on 32 vCPUs, with 22 GiB", "21.2 minutes on 32 vCPUs, with 22 GiB"]}, {"method": "RPA+ on HSE06's orbitals", "program": "dft", "how": "HSE06's value, plus the change from HSE06 to exact exchange with random-phase correlation and a local short-range correction, evaluated once on HSE06's orbitals. That is for the whole cell of 80 sites at 500 eV, without the cores' correlation, at the one k-point (½, ½, 0).", "known_error": "It missed 18 measured barriers of vacancies in simple salts and oxides by 0.09 eV on average (at worst 0.34 too low). Other k-points moved its change by up to 0.05 eV in five hops in Si and Ge.", "barrier_eV": 2.29, "each_run_with_its_scf": ["25.2 minutes on 32 vCPUs, with 26 GiB", "24.7 minutes on 32 vCPUs, with 26 GiB"]}, {"method": "CCSD(T) embedded in RPA+", "program": "dft", "how": "The value in RPA+ on HSE06's orbitals, plus the change when coupled cluster with singles, doubles and perturbative triples replaces it for 66 electrons on and around 1 In and 7 O, in the same cell and at the same k-point. It keeps about 8 to 11 virtual natural orbitals for each occupied one, with an MP2 correction for more. The rest of the crystal stays in RPA+.", "known_error": "It missed 18 measured barriers of vacancies in simple salts and oxides by 0.09 eV on average (at worst 0.34 too low). A larger region or more virtual orbitals moved it by up to 0.03 eV in five simple closed-shell hops.", "barrier_eV": 2.34, "each_run_with_its_scf_and_rpa": ["68.5 minutes on 32 vCPUs, with 41 GiB", "69.0 minutes on 32 vCPUs, with 40 GiB"]}], "warnings_in_those_runs": {"correlation_precision": "With these settings, the correlated method runs partly below double precision."}, "structures": {"about": "r²SCAN's places in the smaller cell, in Å, of the atoms near the change, at the minimum and then at the saddle, where like atoms are paired by nearness. A star marks CCSD(T)'s region.", "unit_cell_ang": [[-5.079, 5.079, 5.079], [5.079, -5.079, 5.079], [5.079, 5.079, -5.079]], "supercell_ang": [[0.0, 10.157, 0.0], [10.157, 0.0, 0.0], [0.0, 0.0, -10.157]], "atoms": ["In* 0.00 0.00 0.00 → 1.04 -0.01 1.56", "O* 1.34 -1.49 0.56 → 1.58 -1.72 0.81", "O* 1.03 1.57 1.01 → 1.20 1.90 1.19", "O* 0.90 -1.17 3.62 → 0.93 -1.03 3.41", "O* 1.07 0.92 -1.63 → 1.17 0.96 -1.60", "O* -1.18 -0.97 -1.56 → -1.20 -1.04 -1.66", "O* -1.69 1.31 0.73 → -1.71 1.47 0.88", "O* -1.30 -1.45 1.21 → -1.16 -1.43 1.31", "In 0.34 -2.52 2.13 → 0.26 -2.78 2.11", "O -1.15 0.96 3.50 → -1.07 1.00 3.48", "In -0.38 2.51 2.14 → -0.49 2.68 2.14", "O 4.09 1.12 0.69 → 3.93 0.99 0.70"]}, "run_times": ["r²SCAN relaxation of the crystal, in the DFT code (40 atoms): 25 s on 16 vCPUs (AMD EPYC).", "r²SCAN relaxation, in the DFT code, 4 runs (79 to 319 atoms): 15 to 257 s each on 16 vCPUs (AMD EPYC).", "r²SCAN elastic band, in the DFT code, 2 runs (79 to 319 atoms): 52 to 709 s each on 32 vCPUs (AMD EPYC).", "r²SCAN single point, in the DFT code, 4 runs (79 to 319 atoms): 19 to 390 s each on 16 vCPUs (AMD EPYC).", "HSE06 single point, in the DFT code, 2 runs (79 atoms): 121 to 139 s each on 16 vCPUs (AMD EPYC).", "RPA+ single point on r²SCAN's orbitals, in the DFT code, 2 runs (79 atoms): 1,275 to 1,337 s each on 32 vCPUs (AMD EPYC).", "RPA+ single point on HSE06's orbitals, in the DFT code, 2 runs (79 atoms): 1,482 to 1,512 s each on 32 vCPUs (AMD EPYC).", "CCSD(T) within RPA+ single point on HSE06's orbitals, in the DFT code, 2 runs (79 atoms): 4,109 to 4,143 s each on 32 vCPUs (AMD EPYC)."]}